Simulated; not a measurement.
{"property": "wetting of a surface by a metal: the energies of its first pseudomorphic layers", "metal": "Hf", "substrate": "TiN(111), with a full layer of O in the places of the next N", "series": ["Whole layers on TiN(111), with a full layer of O in the places of the next N, by the metal", "Whole layers of Hf, by the substrate"], "slab": "The slab was cut from the bulk crystal, with 7 atomic layers, of which 4 are Ti. The lowest 3 are held at the bulk's places. A held layer of O covers its back. Its cell has 9 atoms. The full, ordered layer is an idealised ending.", "method": "Plane-wave PAW DFT, with a dipole correction, a 16×16 k-mesh and 0.15 eV of Gaussian smearing, from which the energies are extrapolated to none. r²SCAN+rVV10 (cutoff 570 eV) chose the structures. PBEsol (510 eV), rev-vdW-DF2 (510 eV) and RPBE (510 eV) relaxed those again wherever they give a value, with no wider search. All are on r²SCAN+rVV10's lattice. In the DFT code each final energy had a search for lower electronic states with collinear spins, which doesn't try every magnetic order. There is no spin–orbit, zero-point or thermal term, and no vibrations were calculated. The free atom is in each method's lowest state, which needn't be the real atom's.", "search": "Each layer has one atom in the face's smallest cell. It was relaxed from several symmetric places on each of the lowest stacks so far. Each method then relaxed the best again from a shifted start with no symmetry, while the other places may be saddles. The face's smallest cell allows nothing with a longer period, such as a slightly denser or looser layer, a dislocation, a ripple, or an alloy or antiferromagnetic order within a layer, any of which could lie lower. The clean face is unreconstructed too, which favours wetting where the real one reconstructs.", "definitions": "A layer's energy is the best stack's with it less the best without it, for each atom, over the unstrained bulk metal. If the first is negative, a whole layer is lower than large islands on this bare surface, so the metal wets it in equilibrium. If it's positive, this pseudomorphic layer alone doesn't wet.", "known_errors": "This method missed our own mark against measurements. In r²SCAN+rVV10 the first layer's sign gave the observed growth in 29 of 35 pairs, and wrongly said 'wets' in 1 and 'does not wet' in 5, while guessing that metals alone are wetted gets 29. Most of the latter misses are cobalt's. Real growth needn't be in equilibrium, and no nitride or carbide was among those pairs. On twelve of their own faces, metals' layers, which should be zero, were within 0.04 eV of it (about 1% of their cohesive energies). The smallest cell can hold a layer that isn't stable. ", "layers'_energies_over_the_bulk_metal_eV": {"layer 1": {"r²SCAN+rVV10": 0.62, "PBEsol": 0.65, "rev-vdW-DF2": 0.59, "RPBE": 0.83}, "layer 2": {"r²SCAN+rVV10": -0.14, "PBEsol": -0.22, "rev-vdW-DF2": -0.16, "RPBE": 0.05}, "layer 3": {"r²SCAN+rVV10": 0.21, "PBEsol": 0.14, "rev-vdW-DF2": 0.16, "RPBE": 0.23}}, "agreement_on_the_sign": {"layer 1": "all 4 methods agree", "layer 2": "the methods disagree", "layer 3": "all 4 methods agree"}, "first_layer's_change_of_the_surface_energy_J_per_m2": {"r²SCAN+rVV10": 1.29, "PBEsol": 1.35, "rev-vdW-DF2": 1.22, "RPBE": 1.72}, "first_layer's_binding_against_free_atoms_eV": {"r²SCAN+rVV10": 6.06, "PBEsol": 6.41, "rev-vdW-DF2": 5.89, "RPBE": 5.07}, "free_atom's_unpaired_electrons": {"r²SCAN+rVV10": 2.0, "PBEsol": 2.0, "rev-vdW-DF2": 2.0, "RPBE": 2.0}, "bulk_metal_cohesive_energy_eV": {"r²SCAN+rVV10": 6.69, "PBEsol": 7.06, "rev-vdW-DF2": 6.48, "RPBE": 5.89}, "in_r²SCAN+rVV10": {"surface_cell_ang": [[2.587, -1.494], [0.0, 2.987]], "bulk_metal": "hcp, with a = 3.186 Å and c = 5.025 Å", "principal_strains_of_the_layers_percent": {"against its own hcp (0001)": [-6.3, -6.3]}, "clean_slab": {"work_function_eV": 5.64}, "with 1 layer": {"neighbours_beneath_from_the_first_layer_up": ["1 O at 2.00 Å, and straight above O at a depth of 2.00 Å"], "top_layer's_other_places_over_this_one_eV": {"3 O at 2.31 Å, and straight above N at a depth of 3.99 Å": 0.08, "3 O at 2.33 Å, and straight above Ti at a depth of 2.97 Å": 0.14}, "bader_charges_from_the_first_layer_up_e": [0.48], "Hirshfeld_moments_from_the_first_layer_up_muB": [0.91], "top_layer's_d_band_centre_within_-10_to_8_eV_of_the_Fermi_level_eV": 1.6, "work_function_eV": 4.26, "atoms_ang": ["O 0.000 0.000 2.000", "Ti 1.725 0.000 2.950", "N 0.862 1.494 4.170", "Ti 0.000 0.000 5.389", "N 1.725 0.000 6.617", "Ti 0.862 1.494 7.859", "N 0.000 0.000 9.059", "Ti 1.725 0.000 10.208", "O 0.862 1.494 11.393", "Hf 0.862 1.494 13.392"]}, "with 2 layers": {"neighbours_beneath_from_the_first_layer_up": ["3 O at 2.29 Å, and straight above N at a depth of 3.97 Å", "3 Hf at 3.02 Å, and straight above Ti at a depth of 5.34 Å"], "Hirshfeld_moments_from_the_first_layer_up_muB": [0.07, 0.58], "top_layer's_d_band_centre_within_-10_to_8_eV_of_the_Fermi_level_eV": 1.79, "work_function_eV": 4.59, "atoms_ang": ["O 0.000 0.000 2.000", "Ti 1.725 0.000 2.950", "N 0.862 1.494 4.170", "Ti 0.000 0.000 5.389", "N 1.725 0.000 6.619", "Ti 0.862 1.494 7.859", "N 0.000 0.000 9.068", "Ti 1.725 0.000 10.184", "O 0.862 1.494 11.542", "Hf 2.587 -1.494 13.043", "Hf 4.312 -4.481 15.525"]}, "with 3 layers": {"neighbours_beneath_from_the_first_layer_up": ["3 O at 2.30 Å, and straight above N at a depth of 3.98 Å", "3 Hf at 3.10 Å, and straight above Ti at a depth of 5.44 Å", "3 Hf at 3.08 Å, and straight above Hf at a depth of 5.13 Å"], "Hirshfeld_moments_from_the_first_layer_up_muB": [0.05, 0.02, 0.45], "top_layer's_d_band_centre_within_-10_to_8_eV_of_the_Fermi_level_eV": 1.79, "work_function_eV": 4.67, "atoms_ang": ["O 0.000 0.000 2.000", "Ti 1.725 0.000 2.950", "N 0.862 1.494 4.170", "Ti 0.000 0.000 5.389", "N 1.725 0.000 6.618", "Ti 0.862 1.494 7.859", "N 0.000 0.000 9.070", "Ti 1.725 0.000 10.185", "O 0.862 1.494 11.526", "Hf 2.587 -1.494 13.050", "Hf 4.312 -4.481 15.627", "Hf 5.175 -5.975 18.182"]}}, "run_times": ["r²SCAN+rVV10 relaxation of a clean slab (9 atoms): 68 s on 16 vCPUs (AMD EPYC).", "r²SCAN+rVV10 relaxation of whole layers, with the search for lower states, in the DFT code, 31 runs (10 to 12 atoms): 243 to 2,029 s each on 8 vCPUs (AMD EPYC, Intel Xeon).", "r²SCAN+rVV10 relaxation of whole layers from a shifted start, with no symmetry, in the DFT code, 3 runs (10 to 12 atoms): 153 to 343 s each on 8 vCPUs (AMD EPYC).", "PBEsol relaxation of a clean slab (9 atoms): 6 s on 16 vCPUs (AMD EPYC).", "PBEsol relaxation of whole layers, with the search for lower states, in the DFT code, 3 runs (10 to 12 atoms): 51 to 312 s each on 8 vCPUs (AMD EPYC).", "PBEsol relaxation of whole layers from a shifted start, with no symmetry, in the DFT code, 3 runs (10 to 12 atoms): 60 to 90 s each on 8 vCPUs (AMD EPYC).", "rev-vdW-DF2 relaxation of a clean slab (9 atoms): 8 s on 16 vCPUs (AMD EPYC).", "rev-vdW-DF2 relaxation of whole layers, with the search for lower states, in the DFT code, 3 runs (10 to 12 atoms): 80 to 278 s each on 8 vCPUs (AMD EPYC).", "rev-vdW-DF2 relaxation of whole layers from a shifted start, with no symmetry, in the DFT code, 3 runs (10 to 12 atoms): 65 to 75 s each on 8 vCPUs (AMD EPYC).", "RPBE relaxation of a clean slab (9 atoms): 7 s on 16 vCPUs (AMD EPYC).", "RPBE relaxation of whole layers, with the search for lower states, in the DFT code, 3 runs (10 to 12 atoms): 66 to 407 s each on 8 vCPUs (AMD EPYC).", "RPBE relaxation of whole layers from a shifted start, with no symmetry, in the DFT code, 3 runs (10 to 12 atoms): 62 to 231 s each on 8 vCPUs (AMD EPYC).", "r²SCAN+rVV10 single point of a clean slab, with the search for lower states, in the DFT code (9 atoms): 57 s on 16 vCPUs (AMD EPYC).", "r²SCAN+rVV10 states of a free atom in the DFT code (1 atoms): 61 s on 8 vCPUs (AMD EPYC).", "r²SCAN+rVV10 relaxation of a bulk metal in the DFT code (2 atoms): 36 s on 8 vCPUs (AMD EPYC).", "PBEsol single point of a clean slab, with the search for lower states, in the DFT code (9 atoms): 28 s on 16 vCPUs (AMD EPYC).", "PBEsol states of a free atom in the DFT code (1 atoms): 37 s on 8 vCPUs (AMD EPYC).", "PBEsol relaxation of a bulk metal in the DFT code (2 atoms): 17 s on 8 vCPUs (AMD EPYC).", "rev-vdW-DF2 single point of a clean slab, with the search for lower states, in the DFT code (9 atoms): 32 s on 16 vCPUs (AMD EPYC).", "rev-vdW-DF2 states of a free atom in the DFT code (1 atoms): 42 s on 8 vCPUs (AMD EPYC).", "rev-vdW-DF2 relaxation of a bulk metal in the DFT code (2 atoms): 24 s on 8 vCPUs (AMD EPYC).", "RPBE single point of a clean slab, with the search for lower states, in the DFT code (9 atoms): 29 s on 16 vCPUs (AMD EPYC).", "RPBE states of a free atom in the DFT code (1 atoms): 24 s on 8 vCPUs (AMD EPYC).", "RPBE relaxation of a bulk metal in the DFT code (2 atoms): 18 s on 8 vCPUs (AMD EPYC)."]}